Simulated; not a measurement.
{"material": "F-43m CdTe(100) on Pa-3 MgSe₂(100)", "family": "junctions of semiconductors and insulators", "design": {"substrate": "MgSe2", "film": "CdTe", "fit": 1}, "method": "One abrupt interface between two stoichiometric slabs in vacuum, at 0 K, with the film strained to the substrate. Indices are on the axes of each space group's standard setting. Each crystal was relaxed beforehand in r²SCAN+rVV10 in VASP. The learned potential PET-MAD ranked its faces and endings, and with D3 chose the arrangement, and but for magnetic metals and some other magnets set the film's thinning and inner displacements and each slab's far face, which DFT holds as they are. r²SCAN+rVV10 in our DFT code (PAW, 480 eV, dipole correction) relaxed up to 6 Å on each side of the interface, and the same atoms of each slab alone, for up to three pairs of endings. The values are those of the pair with the highest work of separation less the cost of its two cuts, which is the potential's less what the bare slabs gain in DFT. Band edges are those of the unstrained bulk crystals in HSE06, plus any spin–orbit shift from r²SCAN in VASP, lined up by the atoms' potentials in each slab's middle, and followed to the interface along any field there.", "check_against_measurements": {"summary": "The valence offsets were compared with published measurements on 103 pairs, whatever face was measured, and the conduction offsets on 40, many of them derived from measured gaps. They were 0.91 and 0.93 eV off (root mean square). Half of the valence offsets were within 0.38 eV, but 19 missed by over 1 eV, and the worst by 3.9 eV. Sorted afterwards, those with a face that is said to be made neutral by a partly filled plane, or with a warning of a field, did no better than predicting no change, and those with a gap of over 6 eV were about 1.2 eV off. The work and the dipole are unchecked. About a fifth of the library was added after this comparison: most of its magnets, ordered alloys and semimetals, every crystal of over 24 atoms, and those with Pr, Nd or a noble gas.", "properties": {"valence offset": {"bar": "missed, with a mean error in a change of 0.92 eV, against a bar of 0.35 and 1.76 for predicting no change", "least_change_taken_as_resolved": "0.95 eV"}, "conduction offset": {"bar": "missed, with a mean error in a change of 0.70 eV, against a bar of 0.35 and 1.42 for predicting no change", "least_change_taken_as_resolved": "0.95 eV"}}}, "known_limit": "Our DFT code often warns that a k-mesh, which is shifted off Γ, lacks the crystal's symmetry. For 107 bulk crystals with that warning, the HSE06 gaps were within 0.1 eV of VASP's. Its effect on the slabs is untested.", "warnings": ["Nothing tests how far the two crystals would react in time, or whether this interface could be grown. Other faces, endings or oxygen contents can give very different values."], "caution": "Some of these results are doubtful; see the notes after them.", "substrate": {"formula": "MgSe2", "space_group": "Pa-3", "lattice_lengths_A": [6.441, 6.441, 6.441], "face": "(100)", "cells_in_the_ending": 1, "outer_planes_before_relaxing": "Se₂, Mg₂ at 0.7 Å, Se₂ at 1.4 Å", "on_the_relaxed_bare_face": "each element's outermost atom lies at a depth of 0.0 Å for Se and 0.9 Å for Mg", "hse06_gap_eV": 2.67, "r2scan_rvv10_gap_without_spin_orbit_coupling_eV": 2.09, "spin_orbit_coupling_included": true, "bare_ionisation_energy_eV": 5.95, "bare_electron_affinity_eV": 3.29}, "film": {"formula": "CdTe", "space_group": "F-43m", "lattice_lengths_A": [6.527, 6.527, 6.527], "face": "(100)", "cells_in_the_ending": 2, "outer_planes_before_relaxing": "Cd, Te₂ at 1.6 Å", "on_the_relaxed_bare_face": "each element's outermost atom lies at a depth of 0.0 Å for Cd and 0.0 Å for Te", "note": "The lattice lengths are the unstrained crystal's, and the bare levels the strained film's.", "hse06_gap_eV": 1.29, "r2scan_rvv10_gap_without_spin_orbit_coupling_eV": 1.17, "spin_orbit_coupling_included": true, "bare_ionisation_energy_eV": 5.25, "bare_electron_affinity_eV": 3.96}, "fit": "2 cells of CdTe(100) on 1 of MgSe₂(100), with [001] along [010], in 41.5 Å² and 64 atoms; the film is strained by −1.3% and −1.3% in the plane and +2.0% along its normal", "values": {"valence_offset_eV": 0.37, "conduction_offset_eV": -1.01, "work_of_separation_J_per_m2": 0.57, "shortest_distance_across_A": 2.77, "interface_dipole_eV": -0.33, "alignment": "straddling (type I), with the lower conduction edge in CdTe and the higher valence edge in CdTe"}, "standard_errors": {}, "definitions": {"valence_offset_eV": "The film's valence edge less the substrate's.", "conduction_offset_eV": "The film's conduction edge less the substrate's.", "work_of_separation_J_per_m2": "The energy to part the interface into two relaxed slabs, with the film still strained.", "shortest_distance_across_A": "The shortest distance between an atom of the substrate and one of the film.", "interface_dipole_eV": "How far joining raises the film's levels against the substrate's, from where a common vacuum level puts them."}, "search": ["the learned potential PET-MAD, with D3's dispersion, relaxed 32 placings of 2 pairs of endings, and has a work of separation of 0.54 J/m² for this one", "MgSe₂ ends, before relaxing and in one cell of its face, in Se₂, Mg₂ at 0.7 Å, Se₂ at 1.4 Å", "CdTe(100) is made neutral by a partly filled outer plane, and ends, before relaxing and in 2 cells of its face, in Cd, Te₂ at 1.6 Å"], "other_endings": ["in the same DFT with CdTe ending in Te, Cd₂ at 1.6 Å, which ranks 0.44 J/m² behind: valence offset +0.74 eV, conduction offset −0.63 eV, dipole +1.03 eV and work of separation 0.38 J/m², with a bare ionisation energy of 6.24 eV for CdTe and Cd–Se nearest across (its joined cell's furthest atom, of Cd, moved 1.32 Å; less sure, for a rearranged joined cell)"], "bonding": "shortest distance across 2.77 Å (Cd–Se, the film's atom first); contacts within 1.17 times their covalent radii and 0.7 Å of both atoms' shortest: Cd–Se 4.8 per nm² at 2.77–3.05 Å, Te–Mg 2.4 per nm² at 3.15 Å", "structure": {"cell_A": [[6.441, 0.0, 0.0], [0.0, 6.441, 0.0], [0.0, 0.0, 53.76]], "symbols": "Se Se Mg Mg Se Se Se Se Mg Mg Se Se Se Se Mg Mg Se Se Se Se Mg Mg Se Se Se Se Mg Mg Se Se Se Se Mg Mg Se Se Cd Te Te Cd Cd Te Te Cd Cd Te Te Cd Cd Te Te Cd Cd Te Te Cd Cd Te Te Cd Cd Te Te Cd", "substrate_atoms": 36, "positions_from_the_learned_potential_A": [[3.93, 4.03, 6.9], [5.73, 0.81, 6.91], [6.32, 3.25, 7.83], [3.34, 0.03, 7.83], [2.53, 2.61, 8.22], [0.69, 5.83, 8.23], [3.93, 5.73, 10.26], [5.73, 2.51, 10.26], [0.03, 6.42, 10.85], [3.18, 3.2, 10.85], [2.53, 0.69, 11.58], [0.69, 3.91, 11.58], [3.91, 3.91, 13.42], [5.76, 0.69, 13.42], [0.0, 3.22, 14.11], [3.22, 0.0, 14.11], [2.53, 2.53, 14.8], [0.69, 5.76, 14.8], [3.91, 5.76, 16.65], [5.76, 2.53, 16.65], [0.0, 0.0, 17.33], [3.22, 3.22, 17.33], [2.53, 0.69, 18.02], [0.69, 3.91, 18.02], [3.91, 3.91, 19.85], [5.75, 0.7, 19.84], [6.43, 3.22, 20.55], [3.23, 0.0, 20.54], [2.53, 2.53, 21.22], [0.68, 5.76, 21.21], [3.96, 5.78, 23.09], [5.72, 2.57, 23.09], [0.03, 0.04, 23.7], [3.19, 3.28, 23.74], [2.55, 0.72, 24.4], [0.7, 3.95, 24.41], [4.85, 5.46, 46.86], [0.27, 0.86, 46.82], [3.0, 3.59, 46.82], [4.85, 2.23, 45.11], [1.63, 5.45, 45.11], [0.02, 3.84, 43.43], [3.26, 0.6, 43.43], [4.86, 5.45, 41.77], [1.64, 2.23, 41.77], [0.03, 0.62, 40.1], [3.25, 3.84, 40.1], [4.86, 2.23, 38.44], [1.64, 5.45, 38.44], [0.03, 3.84, 36.77], [3.25, 0.62, 36.77], [4.86, 5.45, 35.11], [1.64, 2.23, 35.11], [0.03, 0.62, 33.44], [3.25, 3.84, 33.44], [4.86, 2.23, 31.78], [1.64, 5.45, 31.78], [0.08, 3.82, 30.14], [3.21, 0.63, 30.11], [4.95, 5.48, 28.53], [1.66, 2.3, 28.37], [6.17, 0.89, 26.8], [3.61, 3.64, 26.81], [1.86, 5.68, 26.64]], "relaxed_positions_A": [[3.93, 4.03, 6.9], [5.73, 0.81, 6.91], [6.32, 3.25, 7.83], [3.34, 0.03, 7.83], [2.53, 2.61, 8.22], [0.69, 5.83, 8.23], [3.93, 5.73, 10.26], [5.73, 2.51, 10.26], [0.03, 6.42, 10.85], [3.18, 3.2, 10.85], [2.53, 0.69, 11.58], [0.69, 3.91, 11.58], [3.91, 3.91, 13.42], [5.76, 0.69, 13.42], [0.0, 3.22, 14.11], [3.22, 0.0, 14.11], [2.53, 2.53, 14.8], [0.69, 5.76, 14.8], [3.91, 5.76, 16.65], [5.76, 2.53, 16.65], [0.0, 0.0, 17.33], [3.22, 3.22, 17.33], [2.53, 0.69, 18.02], [0.69, 3.91, 18.02], [3.91, 3.91, 19.86], [5.76, 0.69, 19.85], [6.43, 3.22, 20.56], [3.24, -0.0, 20.54], [2.54, 2.53, 21.23], [0.69, 5.76, 21.21], [3.96, 5.77, 23.1], [5.72, 2.57, 23.11], [0.05, 0.03, 23.7], [3.19, 3.28, 23.74], [2.57, 0.73, 24.42], [0.69, 3.94, 24.45], [4.85, 5.46, 46.89], [0.27, 0.87, 46.85], [3.0, 3.6, 46.85], [4.85, 2.23, 45.14], [1.63, 5.45, 45.14], [0.02, 3.85, 43.46], [3.26, 0.61, 43.46], [4.86, 5.46, 41.8], [1.64, 2.23, 41.8], [0.03, 0.62, 40.13], [3.25, 3.84, 40.13], [4.86, 2.23, 38.47], [1.64, 5.46, 38.47], [0.03, 3.84, 36.8], [3.25, 0.62, 36.8], [4.86, 5.46, 35.14], [1.64, 2.23, 35.14], [0.03, 0.62, 33.48], [3.25, 3.84, 33.48], [4.86, 2.23, 31.81], [1.64, 5.46, 31.81], [0.08, 3.83, 30.17], [3.21, 0.64, 30.14], [4.93, 5.48, 28.57], [1.65, 2.3, 28.39], [6.15, 0.89, 26.84], [3.6, 3.64, 26.84], [1.86, 5.69, 26.65]], "largest_force_eV_per_A": 0.023}, "notes_on_the_results": {"warnings": ["CdTe's bare levels, and so the dipole, are those of its partly filled plane, and may be far from a real surface's. So may the line-up, where the crystals hardly bond.", "The joined cell has rearranged, moving an atom of Cd in CdTe by 1.5 Å, and another search could end elsewhere.", "Alone, the slab of CdTe has rearranged, moving an atom of Cd by 1.6 Å, much as in the joined cell. Its bare levels are that slab's, and the work is measured against it."]}, "run_times": ["structure search with the learned potential PET-MAD and D3 (64 atoms): 260 s on 16 vCPUs (AMD EPYC).", "r²SCAN+rVV10 potentials and edges of a bulk crystal in our DFT code, 2 runs (2 to 12 atoms): 4 to 12 s each on 16 vCPUs (AMD EPYC, Intel Xeon).", "HSE06 band edges of a bulk crystal in our DFT code, 2 runs (2 to 12 atoms): 9 to 14 s each on 16 vCPUs (AMD EPYC).", "r²SCAN+rVV10 relaxation of a slab in our DFT code, 5 runs (28 to 64 atoms): 38 to 231 s each on 16 vCPUs (AMD EPYC).", "r²SCAN+rVV10 single point of a slab in our DFT code, 5 runs (28 to 64 atoms): 29 to 123 s each on 16 vCPUs (AMD EPYC)."]}